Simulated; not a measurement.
{"formula": "ZrNi4", "space_group": "C2/m", "property": "plasma frequency and Fermi velocity", "method": {"name": "r²SCAN", "program": "The DFT code and BoltzTraP2 26.3.1", "known_error": "In our tests on 28 metals, its plasma frequencies missed the measured ones by 13% in the median and were mostly too high, most of all in the magnets Fe and FeSn, at 1.7 and 2.6 times the measured."}, "notes": ["BoltzTraP2 interpolated the bands from 2452 irreducible k-points. The sums over the Fermi surface are at 300 K, without spin–orbit coupling. The plasma frequency is Drude's, unscreened. All electrons are taken to have one mean free path λ, which isn't calculated. Correlations that make electrons heavier are left out.", "These are the figures of the magnetic order that is given, and can change much with that order."], "caution": "The crystal's structure or ground state is in some doubt; see the notes after the results.", "structure": {"cell": {"a": 4.681, "b": 8.153, "c": 10.006, "beta": 99.81}, "sites": [["Zr", "2a", 0, 0, 0], ["Zr", "4i", 0.1334, 0, 0.3541], ["Ni", "4g", 0, 0.3332, 0], ["Ni", "4i", 0.4286, 0, 0.8006], ["Ni", "8j", 0.1478, 0.3349, 0.4071], ["Ni", "8j", 0.1771, 0.2493, 0.8001]], "relaxed_in": "r²SCAN", "starting_structure": "a guess, made by putting other elements into another crystal's structure, and relaxing or resizing it with learned potentials"}, "values": {"plasma_frequency_eV": 2.91, "rms_fermi_velocity_1e5_m_per_s": 2.14, "resistivity_times_mean_free_path_1e-16_ohm_m2": 14.4, "lowest_plasma_frequency_eV": 2.74, "highest_plasma_frequency_eV": 3.05, "resistivity_times_mean_free_path_along_best_axis_1e-16_ohm_m2": 13.7, "resistivity_times_mean_free_path_along_worst_axis_1e-16_ohm_m2": 15.9, "spin_polarisation_of_current_percent": 9}, "ground_state": {"method": "r²SCAN", "program": "dft", "energy_above_hull_meV_per_atom": 2, "magnetic_order": "ferromagnetic", "kind_of_order_is_decided_in_this_method": false}, "notes_on_the_results": {"notes": ["The plasma frequency is 3.05 eV at 10° from the normal to the bc plane, 2.94 at 10° from c and 2.74 along b, with a root mean square of 2.91.", "The resistivity times λ is 13.7 × 10⁻¹⁶ Ω m² along [10−1], 13.9 at 25° from the normal to the bc plane and 15.9 along b, with a harmonic mean of 14.4.", "The mean plasma frequency is 2.15 eV for the majority spin and 1.96 eV for the minority spin, which add in squares. In these sums the two spins have 0.26 and 0.63 states per eV and atom, with root-mean-square velocities of 2.94 and 1.71 × 10⁵ m/s. With one relaxation time, the current's spin polarisation is 9%, in favour of the majority spin.", "The remaining notes are on the crystal's structure and ground state.", "The magnetic order is undecided, since the lowest states are too close to rank with confidence. DFT often gives a metal weak moments that the real one lacks, so this one's may not be real."]}, "run_times": {"this_property": ["r²SCAN single point with band energies, 20 runs (15 atoms, 600 k-points, spin-polarised): from 79 s (bands at 162 k-points) to 3.4 min (bands at 307 k-points) on 16 vCPUs (Intel Xeon), summing to 39 min.", "BoltzTraP2, band interpolation and Boltzmann transport, 4 runs (15 atoms): from 6 s (23 bands, 131 irreducible k-points) to 40 s (24 bands, 2,452 irreducible k-points) on 4 vCPUs (AMD EPYC), summing to 63 s.", "Together these used 10 vCPU-hours."]}}